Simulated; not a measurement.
{"formula": "Mn3Sn", "space_group": "Pmmn", "property": "orbital make-up of the electronic states", "method": {"name": "r²SCAN, with Löwdin's projections of the states", "program": "our DFT code", "known_error": "In our tests on 61 crystals, our DFT code and VASP agreed within 0.05 eV on a centre and 1 point on a share nine times in ten, but another choice of orbitals often changes a share by 10 to 60% of itself, and typically moves a centre by 0.1 eV, or by 0.3 for an early metal's d and 0.7 for a metal's p."}, "notes": ["Our DFT code projects the states on free atoms' orbitals, made orthogonal by Löwdin's method, and our own script averages over energy, so counts and shares are approximate.", "A shell's centre is the mean energy of the middle 80% of its filled states, over all its element's atoms, and its marks are the means around their 10% and 90% points. Its count includes its share of the bonds, so a formally empty shell has one too.", "Energies are from the Fermi level, and states are counted down to −12 eV, or −17 for Sn 5s and Sn 5p. A shell may have gaps between its marks, so its centre is a mean and needn't be a level. Weight in a distant band can pull a mark far out, and the centre too.", "Densities of states are of both spins, and are converged to about 5%, except beside narrow peaks and in dips. Those at the Fermi level are averaged over about 0.1 eV, so beside a steep edge they take in its tail.", "The rest of the states lies in shells that aren't named, such as most elements' outer s, or in no orbital, as between the atoms. Most metals' empty p shells aren't projected on, so their neighbours' counts and shares take in part of that weight.", "These states are calculated without spin–orbit coupling, which would split Sn 5p.", "The remaining notes are on the crystal's structure and ground state.", "r²SCAN can give a metal moments that are too large, or that the real one lacks, and can choose the wrong order.", "r²SCAN's large moments on Mn made several metals' volumes over 5% too large in our tests."], "caution": "The crystal's structure or ground state is in some doubt; see the notes after the results.", "values": {"filled_shells": {"Mn 3d": {"electrons_per_atom": 5.7, "centre_eV": -3.27, "lower_mark_eV": -4.6, "upper_mark_eV": -1.1}, "Sn 5s": {"electrons_per_atom": 1.5, "centre_eV": -8.6, "lower_mark_eV": -10.1, "upper_mark_eV": -3.7}, "Sn 5p": {"electrons_per_atom": 3.6, "centre_eV": -3.79, "lower_mark_eV": -6.2, "upper_mark_eV": -1.1}}, "states_at_the_fermi_level_per_eV_per_atom": 0.7, "mean_states_per_eV_per_atom_in_ranges_from_the_fermi_level": {"−1.5 to 0 eV": 0.54, "−0.3 to 0 eV": 0.72, "0 to 0.3 eV": 0.57, "0 to 1.5 eV": 1.04}, "shares_at_the_fermi_level_percent": {"Mn 3d": 83, "Sn 5p": 3, "the rest": 13}, "states_at_the_fermi_level_per_eV_per_atom_of_its_element": {"Mn 3d": 0.78, "Sn 5s": 0.011, "Sn 5p": 0.095}}, "structure": {"origin_choice": 2, "cell": {"a": 4.68, "b": 5.731, "c": 4.84}, "sites": [["Mn", "2a", 0.25, 0.25, 0.1975], ["Mn", "4e", 0.25, 0.0012, 0.6795], ["Sn", "2b", 0.25, 0.75, 0.1831]], "relaxed_in": "r²SCAN", "starting_structure": "a guess, made by putting other elements into another crystal's structure, and relaxing or resizing it with learned potentials"}, "ground_state": {"method": "r²SCAN", "program": "our DFT code", "energy_above_hull_meV_per_atom": 12, "magnetic_order": "ferrimagnetic", "kind_of_order_is_decided_in_this_method": false}, "notes_on_the_results": {"notes": ["Within 1.5 eV of the Fermi level the density of states, per eV and atom and averaged over about 0.1 eV, is highest (1.54) at +1.35 eV. Within 1.5 eV of the Fermi level it is lowest (0.38) at −1.00 eV.", "The remaining notes are on the crystal's structure and ground state.", "The crystal lies 12 meV per atom above another structure of this formula, one built by analogy with a form of Ni₃Sn, in space group Pm-3m.", "The magnetic order is undecided, since the lowest states are too close to rank with confidence."]}, "run_times": {"this_property": ["Our DFT code, r²SCAN single point with density of states (8 atoms, 384 k-points, 2,352-point k-mesh for the density of states, spin-polarised): 59 s on 16 vCPUs (AMD EPYC)."]}}